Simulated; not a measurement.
{"formula": "Fr3KSe2", "space_group": "P-4m2", "property": "relaxed structure and formation energy", "method": {"name": "r²SCAN+rVV10", "program": "dft", "known_error": "On compounds with a large volume per atom in our tests, it missed measured formation enthalpies by 0.06 eV per atom and volumes by 1.7% on average."}, "notes": ["A learned potential took the relaxation's first steps, and DFT finished it. No distortion of lower symmetry was looked for, except any that an order of spins or orbitals brings, so the crystal may be unstable against one.", "The values with spin–orbit coupling rest on a further run, with no atom moved. All the others leave it out.", "The hull is built from a list of measured and predicted phases of these elements, in the same method. Most of those were relaxed by a learned potential and then loosely by DFT, which in a few left the potential's cell as it was.", "A label such as Fr1 counts that element's sites, in the structure's order.", "The formation energy is relative to bcc Fr (a calculated form, as the solid has never been made), bcc K and trigonal Se.", "Our list of phases has no other structure of this formula, so none was compared.", "Nearly all the compounds of Fr from which the hull is built are copies of like elements' compounds, so a missing competing phase is likelier than usual.", "Francium has no stable isotope, so this crystal is radioactive.", "The gap in r²SCAN+rVV10 is typically 20 to 30% too narrow, by our tests."], "structure": {"cell": {"a": 5.897, "c": 8.327}, "sites": [["Fr", "1a", 0, 0, 0], ["Fr", "1b", 0.5, 0.5, 0], ["Fr", "1c", 0.5, 0.5, 0.5], ["K", "1d", 0, 0, 0.5], ["Se", "2g", 0, 0.5, 0.2625]], "relaxed_in": "r²SCAN+rVV10", "before_relaxation": {"source": "a guess, made by putting other elements into another crystal's structure, with its cell estimated from like compounds, by learned potentials and a fit to DFT's volumes", "space_group": "P-4m2", "cell": {"a": 5.966, "c": 8.437}, "sites": [["Fr", "1a", 0, 0, 0], ["Fr", "1b", 0.5, 0.5, 0], ["Fr", "1c", 0.5, 0.5, 0.5], ["K", "1d", 0, 0, 0.5], ["Se", "2g", 0, 0.5, 0.2611]]}}, "values": {"formation_energy_eV_per_atom": -1.197, "energy_above_hull_meV_per_atom": 69, "band_gap_eV": 1.49, "gap_is_direct": false, "least_direct_gap_eV": 1.64, "density_g_per_cm3": 4.97, "volume_Å3_per_atom": 48.26, "magnetic_order": "none", "formation_energy_with_spin_orbit_eV_per_atom": -1.204, "band_gap_with_spin_orbit_eV": 1.48, "least_direct_gap_with_spin_orbit_eV": 1.61, "dimensions_of_bonding": 3, "is_polar": false, "nearest_neighbours_Å": {"Fr–Se": 3.55, "K–Se": 3.55}, "neighbours": {"Fr1": "4 Se at 3.67 Å [FrSe₄ tetrahedron]", "Fr2": "4 Se at 3.67 Å [FrSe₄ tetrahedron]", "Fr3": "4 Se at 3.55 Å [FrSe₄ tetrahedron]", "K": "4 Se at 3.55 Å [KSe₄ tetrahedron]", "Se": "6 Fr (2 at 3.55 and 4 at 3.67 Å) and 2 K at 3.55 Å"}, "lowest_mixture_of_other_formulas": [{"formula": "Fr2Se", "space_group": "Pnma", "share_of_atoms": 0.5, "formation_energy_eV_per_atom": -1.234, "structure_is_by_analogy": true}, {"formula": "FrKSe", "space_group": "Pnma", "share_of_atoms": 0.5, "formation_energy_eV_per_atom": -1.298, "structure_is_by_analogy": true}], "energy_above_that_mixture_meV_per_atom": 69}, "notes_on_the_results": {"notes": ["The relaxed crystal is itself among the listed phases, one built by analogy with a form of Cs₃KSe₂.", "No moments survive from a start with parallel spins.", "The band gap is indirect, from M to Γ. The least direct gap lies at Γ."]}, "run_times": {"relaxation_and_ground_state": ["The learned potential PET-MAD, first guess at the structure, which DFT may not use (6 atoms): 10 s on 4 vCPUs (AMD EPYC).", "r²SCAN+rVV10 single point, 2 runs (6 atoms, 36 k-points): 23 s and 61 s (spin-polarised) on 4 vCPUs (Intel Xeon).", "r²SCAN+rVV10 relaxation (6 atoms, 36 k-points, 5 steps): 82 s on 4 vCPUs (Intel Xeon).", "r²SCAN+rVV10 relaxation (6 atoms, 150 k-points, 2 steps): 19 s on 16 vCPUs (Intel Xeon).", "r²SCAN+rVV10 single point with band energies, 3 runs (6 atoms, 36 k-points): from 29 s (bands at 12 k-points) to 54 s (bands at 65 k-points) on 4 vCPUs (Intel Xeon), summing to 2.0 min.", "r²SCAN+rVV10+SOC single point with band energies (6 atoms, 36 k-points, bands at 11 k-points): 62 s on 16 vCPUs (Intel Xeon).", "Together these used 41 vCPU-minutes."]}}